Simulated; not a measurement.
{"property": "how strain changes a point defect's energies", "host": "β-Ga2O3", "formula": "Ga2O3", "defect": "F on a site of O paired with N on a site of O", "symbol": "F_O–N_O", "method": "Plane-wave PAW DFT, in a supercell of 170 sites with one k-point away from Γ, Gaussian smearing of 0.01 eV and no symmetry, at 0 K and without vibrations, dispersion or spin–orbit coupling. Each charge starts from its own lowest site, structure and spin, which a search of many sites, rebonded shapes and random moves had found in r²SCAN and HSE06, without strain and with an older build. HSE06 relaxed the atoms to 0.005 eV/Å without strain, and to 0.01 at each strain of the series. DD-r²SCAN and r²SCAN each moved the atoms again, without strain. Each method has its own lattice and elastic constants, and its cutoff's middle is 510 eV in HSE06, 570 eV in DD-r²SCAN and 570 eV in r²SCAN. DD-r²SCAN is a dielectric-dependent global hybrid on r²SCAN, whose 26.5% of exact exchange is the inverse of r²SCAN's optical permittivity. G₀W₀ gives only the slope of the host's gap, on r²SCAN's orbitals and lattice and among 4×2×2 k-points, and warned that its gap or screening isn't converged. Each relaxed cell was searched for lower electronic states, with an open shell's net spin held. A strained one starts from the unstrained structure and magnetic order, so another form may come lower under strain. Dipoles come from the stress less the perfect supercell's, averaged over the defect's own symmetry. Charged formation energies have Kumagai and Oba's correction, with r²SCAN's static permittivity and its slope in the strain. Their dipoles take the band edge's own slope, in place of the program's estimated offset.", "known_error": "Against measurements, and as a share of their mean size, HSE06 missed the volumes of 12 dopants in Si, Ge, GaAs and diamond by 20% on average, the pressure shifts of 16 levels in Si, Ge, GaAs and InP by 19%, and the traceless dipoles of 6 defects in Si and diamond by 26%, with every clear sign right. Most of those levels' shifts are largely the band's own. No other host was checked, and so no oxide or nitride.", "definitions": "Strain and stress are positive in tension. The conventional cell's a lies along x and its b in the plane of x and y, and tensors are listed as xx, yy, zz, yz, xz and xy. The elastic dipole is minus the formation energy's slope in the strain, with the atoms' chemical potentials fixed. The relaxation volume is that energy's slope in the pressure, where 1 Å³ is 6.24 meV/GPa. It's the crystal's change of volume at a fixed number of sites. An atom's listed neighbours are only its nearest, and may leave out bonds that are over about a tenth longer. A charged defect's values depend on where its electrons go, and have the Fermi level tied to the valence band's top unless they name the conduction band. Where a strain splits either edge, dipoles and slopes take its mean, while the series takes the highest valence state and the lowest conduction one. Under biaxial strain the crystal is a film on the named plane with a free face, and under uniaxial stress a bar along the named direction with free sides, both by linear elasticity. The values hold only for the printed form and its copies under the host's symmetry. Any form on an unlike site or along an unlike bond wasn't strained, though it can lie close in energy and have slopes of the other sign.", "notes": ["At the charge +2: In the search this pair lay above its separated parts at every Fermi level, so it isn't bound, and would last only while they can't move.", "By the search it can also take the charge +4, at which it wasn't strained.", "All the methods share a supercell and k-point that needn't have the host's symmetry. Where an unpaired electron has nearly equal orbitals to choose from, that can pick one or turn the dipole."], "host_crystal": {"space_group": "C2/m", "a_b_c_Å": {"HSE06": [12.279, 3.042, 5.808], "DD-r²SCAN": [12.163, 3.017, 5.77], "r²SCAN": [12.256, 3.04, 5.809]}, "β_in_HSE06_degrees": 103.8, "volume_per_atom_Å3": {"HSE06": 10.53, "DD-r²SCAN": 10.28, "r²SCAN": 10.51}, "bulk_modulus_GPa": {"HSE06": 181, "DD-r²SCAN": 197, "r²SCAN": 181}, "elastic_constants_in_HSE06_GPa": {"C11": 246, "C12": 127, "C13": 135, "C15": -19, "C22": 357, "C23": 81, "C25": 14, "C33": 358, "C35": 8, "C44": 52, "C46": 18, "C55": 76, "C66": 99}, "band_gap_eV": {"HSE06": 4.19, "DD-r²SCAN": 5.74, "r²SCAN": 3.02}, "gap_under_pressure_meV_per_GPa": {"HSE06": 46.3, "DD-r²SCAN": 44.7, "r²SCAN": 45.0, "G₀W₀": 53.8}, "dipole_to_add_per_unit_charge_for_the_conduction_band_in_HSE06_eV": [8.4, 7.8, 9.0, 0.0, -0.6, 0.0]}, "states": [{"charge": 2, "net_spin_μB": 0, "structure_in_HSE06": {"point_group_within_0.1_Å": "1", "in_words": "One N has 1 O at 1.51 Å and 3 Ga at 1.97 to 2.01 Å, and lies 0.59 Å from a site of O, which in the perfect crystal has 3 neighbours at a mean 1.87 Å. One F has 1 Ga at 1.94 Å and 2 Ga at 2.15 to 2.21 Å, and lies on a site of O, which in the perfect crystal has 3 neighbours at a mean 1.91 Å. The host's other largest moves are O by 0.71 Å.", "nearest_atoms_Å": ["N -1.14 -0.75 0.76", "F 1.13 0.75 -0.76", "O -1.45 -0.74 2.24", "Ga 0.65 0.78 -2.64", "Ga -2.08 0.79 -0.04", "Ga -2.08 -2.29 -0.05", "Ga 0.86 -0.86 0.65", "Ga 0.81 2.44 0.62"]}, "Bader_charges_and_volumes_in_HSE06": "N -0.91 e and 11.0 Å³; F -0.81 e and 12.4 Å³; the perfect host's Ga +2.01 e and 7.7 Å³; the perfect host's O -1.34 e and 12.4 Å³", "elastic_dipole_eV": {"HSE06": [10.7, 9.2, -4.5, 0.1, 0.3, 0.5], "DD-r²SCAN": [11.4, 9.5, -4.9, 0.1, 0.6, 0.6], "r²SCAN": [10.0, 8.7, -4.4, 0.0, 0.3, 0.5]}, "relaxation_volume_Å3": {"HSE06": 5.4, "DD-r²SCAN": 5.3, "r²SCAN": 5.1}, "relaxation_volume_with_the_Fermi_level_at_the_conduction_band_Å3": {"HSE06": 20.3, "DD-r²SCAN": 19.6, "r²SCAN": 19.6}, "slopes_of_the_formation_energy": {"meV_per_%_of_biaxial_strain": {"(0 0 1)": {"HSE06": -227, "DD-r²SCAN": -240, "r²SCAN": -215}}, "meV_per_%_of_strain_under_uniaxial_stress": {"[1 0 0]": {"HSE06": -95, "DD-r²SCAN": -105, "r²SCAN": -90}}}}, {"charge": 1, "net_spin_μB": 1, "structure_in_HSE06": {"point_group_within_0.04_Å": "1", "in_words": "One N has 3 Ga at 1.89 to 1.93 Å, and lies on a site of O, which in the perfect crystal has 3 neighbours at a mean 1.87 Å. One F has 1 Ga at 1.92 Å and 2 Ga at 2.18 to 2.24 Å, and lies on a site of O, which in the perfect crystal has 3 neighbours at a mean 1.91 Å. The largest moments, in μB, are 0.78 on N.", "nearest_atoms_Å": ["N -1.13 -0.78 0.48", "F 1.11 0.78 -0.48", "Ga -2.18 0.77 0.19", "Ga -2.17 -2.34 0.19", "Ga 0.56 0.74 -2.31", "Ga 0.74 -0.91 0.94", "Ga 0.70 2.37 0.94"]}, "Bader_charges_and_volumes_in_HSE06": "N -1.17 e and 13.0 Å³; F -0.81 e and 12.3 Å³", "elastic_dipole_eV": {"HSE06": [3.0, 7.2, 2.9, 0.0, 0.7, 0.0], "DD-r²SCAN": [3.1, 7.4, 2.9, 0.0, 0.9, 0.0], "r²SCAN": [2.6, 6.7, 2.3, 0.0, 0.7, 0.0]}, "relaxation_volume_Å3": {"HSE06": 3.7, "DD-r²SCAN": 3.5, "r²SCAN": 3.3}, "relaxation_volume_with_the_Fermi_level_at_the_conduction_band_Å3": {"HSE06": 11.1, "DD-r²SCAN": 10.7, "r²SCAN": 10.5}, "slopes_of_the_formation_energy": {"meV_per_%_of_biaxial_strain": {"(0 0 1)": {"HSE06": -85, "DD-r²SCAN": -88, "r²SCAN": -79}}, "meV_per_%_of_strain_under_uniaxial_stress": {"[1 0 0]": {"HSE06": -2, "DD-r²SCAN": -4, "r²SCAN": -1}}}}, {"charge": 0, "net_spin_μB": 0, "structure_in_HSE06": {"point_group_within_0.1_Å": "m", "in_words": "One F has 1 Ga at 1.87 Å, and lies 0.23 Å from a site of O, which in the perfect crystal has 3 neighbours at a mean 1.91 Å. One N has 4 Ga at 1.88 to 1.97 Å, and lies on a site of O, which in the perfect crystal has 4 neighbours at a mean 2.01 Å.", "nearest_atoms_Å": ["F 0.28 0.00 -1.34", "N -0.26 0.00 1.34", "Ga -0.32 0.00 -3.11", "Ga -1.59 0.00 2.68", "Ga -0.19 1.59 0.22", "Ga -0.19 -1.59 0.22", "Ga 1.54 0.00 2.12"]}, "Bader_charges_and_volumes_in_HSE06": "F -0.81 e and 12.5 Å³; N -1.64 e and 12.6 Å³", "elastic_dipole_eV": {"HSE06": [5.1, 5.3, 4.5, 0.0, 0.3, 0.0], "DD-r²SCAN": [5.3, 5.6, 4.5, 0.0, 0.4, 0.0], "r²SCAN": [5.0, 5.1, 4.1, 0.0, 0.4, 0.0]}, "relaxation_volume_Å3": {"HSE06": 4.4, "DD-r²SCAN": 4.2, "r²SCAN": 4.2}, "slopes_of_the_formation_energy": {"meV_per_%_of_biaxial_strain": {"(0 0 1)": {"HSE06": -77, "DD-r²SCAN": -81, "r²SCAN": -75}}, "meV_per_%_of_strain_under_uniaxial_stress": {"[1 0 0]": {"HSE06": -22, "DD-r²SCAN": -24, "r²SCAN": -23}}}}], "levels": [{"transition": "(+2/+1)", "above_the_valence_band_eV": {"HSE06": 1.22, "DD-r²SCAN": 1.58, "r²SCAN": 0.13}, "growth_of_its_distance_from_the_valence_band_meV_per_GPa": {"HSE06": -11, "DD-r²SCAN": -11, "r²SCAN": -12}, "growth_of_its_distance_from_the_conduction_band_meV_per_GPa": {"HSE06": 57, "DD-r²SCAN": 56, "r²SCAN": 57}}, {"transition": "(+1/0)", "notes": ["These charges' lowest forms are different centres, on unlike sites, along unlike axes or with their parts exchanged. So this level and its shifts hold only if the defect can move from one to the other."], "above_the_valence_band_eV": {"HSE06": 1.81, "DD-r²SCAN": 2.69, "r²SCAN": 1.07}, "growth_of_its_distance_from_the_valence_band_meV_per_GPa": {"HSE06": 4, "DD-r²SCAN": 4, "r²SCAN": 6}, "growth_of_its_distance_from_the_conduction_band_meV_per_GPa": {"HSE06": 42, "DD-r²SCAN": 40, "r²SCAN": 39}}], "agreement_of_the_methods": "Each of the defect's volumes and slopes has 3 methods. Of the 14 that aren't close to zero, they agree on every sign, and their range is a median 7% of the largest size. They agree on the order of the charges' volumes.", "series_in_HSE06": {"hydrostatic_pressure": {"volume_change_%": [-1.5, 0.0, 1.5], "pressure_GPa": [2.8, 0.0, -2.63], "band_gap_eV": [4.316, 4.19, 4.065], "charge_+2": {"change_in_formation_energy_meV": [93, 0, -94], "the_same_at_the_conduction_band_meV": [344, 0, -344], "mean_distance_from_N_to_its_1_nearest_O_Å": [1.512, 1.514, 1.515], "mean_distance_from_F_to_its_2_nearest_Ga_Å": [2.035, 2.044, 2.054]}, "charge_+1": {"change_in_formation_energy_meV": [63, 0, -65], "the_same_at_the_conduction_band_meV": [189, 0, -190], "mean_distance_from_N_to_its_3_nearest_Ga_Å": [1.898, 1.906, 1.914], "mean_distance_from_F_to_its_1_nearest_Ga_Å": [1.912, 1.916, 1.919]}, "charge_0": {"change_in_formation_energy_meV": [75, 0, -75], "mean_distance_from_F_to_its_1_nearest_Ga_Å": [1.869, 1.872, 1.874], "mean_distance_from_N_to_its_4_nearest_Ga_Å": [1.926, 1.935, 1.945]}, "(+2/+1)_above_the_valence_band_eV": [1.187, 1.217, 1.246], "(+1/0)_between_different_centres_above_the_valence_band_eV": [1.823, 1.811, 1.801]}, "biaxial_strain_on_(0 0 1)": {"strain_%": [-2.0, -1.0, 0.0, 1.0, 2.0], "stress_GPa": [-7.17, -3.62, 0.0, 3.62, 7.17], "volume_change_per_unit_strain": 1.39, "band_gap_eV": [4.386, 4.293, 4.19, 4.038, 3.861], "rise_of_the_valence_top_beyond_its_mean_slope_meV": [-2, -1, 0, 41, 98], "charge_+2": {"change_in_formation_energy_meV": [462, 228, 0, -145, -258], "the_same_at_the_conduction_band_meV": [854, 434, 0, -449, -916], "mean_distance_from_N_to_its_1_nearest_O_Å": [1.515, 1.514, 1.514, 1.514, 1.513], "mean_distance_from_F_to_its_2_nearest_Ga_Å": [2.035, 2.04, 2.044, 2.048, 2.05]}, "charge_+1": {"change_in_formation_energy_meV": [158, 83, 0, -48, -84], "the_same_at_the_conduction_band_meV": [354, 186, 0, -200, -413], "mean_distance_from_N_to_its_3_nearest_Ga_Å": [1.887, 1.896, 1.906, 1.917, 1.928], "mean_distance_from_F_to_its_1_nearest_Ga_Å": [1.919, 1.918, 1.916, 1.913, 1.91]}, "charge_0": {"change_in_formation_energy_meV": [159, 78, 0, -76, -152], "mean_distance_from_F_to_its_1_nearest_Ga_Å": [1.874, 1.874, 1.872, 1.87, 1.868], "mean_distance_from_N_to_its_4_nearest_Ga_Å": [1.916, 1.926, 1.935, 1.945, 1.956]}, "(+2/+1)_above_the_valence_band_eV": [0.912, 1.072, 1.217, 1.314, 1.391], "(+1/0)_between_different_centres_above_the_valence_band_eV": [1.812, 1.806, 1.811, 1.783, 1.743]}, "uniaxial_stress_along_[1 0 0]": {"strain_%": [-1.0, 0.0, 1.0], "stress_GPa": [-1.6, 0.0, 1.59], "volume_change_per_unit_strain": 0.39, "band_gap_eV": [4.221, 4.19, 4.157], "charge_+2": {"change_in_formation_energy_meV": [96, 0, -91], "the_same_at_the_conduction_band_meV": [158, 0, -157], "mean_distance_from_N_to_its_1_nearest_O_Å": [1.515, 1.514, 1.513], "mean_distance_from_F_to_its_2_nearest_Ga_Å": [2.044, 2.044, 2.045]}, "charge_+1": {"change_in_formation_energy_meV": [1, 0, 0], "the_same_at_the_conduction_band_meV": [32, 0, -34], "mean_distance_from_N_to_its_3_nearest_Ga_Å": [1.903, 1.906, 1.91], "mean_distance_from_F_to_its_1_nearest_Ga_Å": [1.912, 1.916, 1.92]}, "charge_0": {"change_in_formation_energy_meV": [22, 0, -22], "mean_distance_from_F_to_its_1_nearest_Ga_Å": [1.871, 1.872, 1.873], "mean_distance_from_N_to_its_4_nearest_Ga_Å": [1.933, 1.935, 1.937]}, "(+2/+1)_above_the_valence_band_eV": [1.121, 1.217, 1.307], "(+1/0)_between_different_centres_above_the_valence_band_eV": [1.832, 1.811, 1.789]}}, "run_times": ["HSE06 relaxation and search for lower states of the perfect supercell, in the DFT code (170 atoms): 29 s on one H200.", "HSE06 relaxation and search for lower states, in the DFT code, 3 runs (170 atoms): 32 to 35 s each on one H200.", "HSE06 relaxations and searches for lower states under strain of the perfect supercell, in the DFT code, 2 runs (170 atoms): 53 to 57 s each on one H200.", "HSE06 relaxations and searches for lower states under strain of the perfect supercell, in the DFT code (170 atoms): 91 s on one H100.", "HSE06 relaxations and searches for lower states under strain, in the DFT code, 3 runs (170 atoms): 182 to 211 s each on one H200.", "DD-r²SCAN relaxation and search for lower states of the perfect supercell, in the DFT code (170 atoms): 42 s on one H200.", "DD-r²SCAN relaxation and search for lower states, in the DFT code, 3 runs (170 atoms): 38 to 40 s each on one H200.", "r²SCAN relaxation and search for lower states of the perfect supercell, in the DFT code (170 atoms): 139 s on 8 vCPUs (AMD EPYC).", "r²SCAN relaxation and search for lower states, in the DFT code, 3 runs (170 atoms): 287 to 413 s each on 8 vCPUs (Intel Xeon)."]}